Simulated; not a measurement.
{"formula": "Fr2VSe3", "space_group": "Cmcm", "property": "magnetic ground state among collinear orders", "method": {"name": "r²SCAN+rVV10", "program": "dft", "known_error": "On insulators without a U in our tests, it told rightly whether a magnet has a net moment or is an antiferromagnet in 124 of 135, missed measured ordered moments by 0.4 μB on average, and gave an order to 9 of 22 that really have none."}, "notes": ["The moments are spins alone, and a site's is that within a sphere whose radius is about 0.4 of its atom's shortest bond.", "A label such as Se1 counts that element's sites, in the structure's order.", "The values with spin–orbit coupling rest on a further run, with no atom moved and the spins started along c. All the others leave it out.", "Nearly all the compounds of Fr from which the hull is built are copies of like elements' compounds, so a missing competing phase is likelier than usual.", "Without a U, the gap in r²SCAN+rVV10 of a compound with moments on an open d shell can be several times too narrow."], "caution": "Some of these results are doubtful; see the notes after them.", "values": {"magnetic_order": "ferromagnetic", "kind_of_order_is_decided_in_this_method": false, "net_moment_μB_per_formula_unit": 1.0, "magnetisation_T": 0.056, "site_moments_μB": {"V": 1.12, "Se1": -0.07, "Se2": -0.07}, "with_spin_orbit": {"sizes_of_spin_moments_μB": {"V": 1.13}, "net_spin_moment_μB_per_formula_unit": 1.0}, "without_it_on_the_same_k_points": {"sizes_of_spin_moments_μB": {"V": 1.12}, "net_spin_moment_μB_per_formula_unit": 1.0}, "list_of_orders": [{"order": "spins opposed in none of the V–V pairs at 3.76 Å and half at 7.95 Å", "energy_meV_per_magnetic_atom": -0.1}, {"order": "spins opposed in none of the V–V pairs at 3.76 Å and all at 7.95 Å", "energy_meV_per_magnetic_atom": 0.0}, {"order": "parallel spins", "energy_meV_per_magnetic_atom": 0}, {"order": "spins opposed in 1/4 of the V–V pairs at 3.76 Å and half at 7.95 Å", "energy_meV_per_magnetic_atom": 15.6}, {"order": "spins opposed in all of the V–V pairs at 3.76 Å and all at 7.95 Å", "energy_meV_per_magnetic_atom": 63}]}, "structure": {"cell": {"a": 12.9, "b": 9.521, "c": 6.811}, "sites": [["Fr", "8g", 0.1565, 0.1639, 0.25], ["V", "4c", 0, 0.5837, 0.25], ["Se", "4c", 0, 0.8256, 0.25], ["Se", "8e", 0.3749, 0, 0]], "relaxed_in": "r²SCAN+rVV10", "starting_structure": "a guess, made by putting other elements into another crystal's structure, with its cell estimated from like compounds, by learned potentials and a fit to DFT's volumes"}, "ground_state": {"method": "r²SCAN+rVV10", "program": "dft", "energy_above_hull_meV_per_atom": 20}, "notes_on_the_results": {"notes": ["By their coarse meshes of k-points, the list's energies can be several meV off.", "The magnetic order is undecided, since the lowest states are too close to rank with confidence. One of them has opposed spins and no net moment, and the values are for another.", "No state is clearly lower than this one, of those found from nine collinear starts. The list's distances and energies, per V, are from rougher runs with fewer k-points, on the structure relaxed from parallel spins. With the full k-points, and relaxed only where that promised a gain, the best other state lies 0.1 meV per V lower. That is so slight that parallel spins are shown by convention. The gap depends on the order: in r²SCAN+rVV10 and on the same k-points, another state, with opposed spins and no net moment, has a gap that is 0.06 eV wider. The list leaves out further states, from +32 up."]}}